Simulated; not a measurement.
{"formula": "CuCmS2", "space_group": "P2_1/c", "property": "magnetic ordering temperature, exchange couplings and magnons", "method": {"name": "r²SCAN fit to collinear orders' energies, with a classical Monte Carlo", "program": "The DFT code and UppASD 6.0.2", "known_error": "Our tests had too few crystals with such spins to give its error."}, "notes": ["These values belong to the calculated collinear order, which may well not be the real one, and another order would have others.", "The couplings are from the energies of collinear orders, with the relaxed crystal held. 26 runs were made, in cells of up to 32 atoms. The k-meshes have 16 to 36 points.", "The Curie–Weiss temperature is much rougher than an ordering temperature, and can have the wrong sign where couplings compete.", "With the same couplings, quantum spins S would have mean-field and Curie–Weiss temperatures (S + 1)/S times as large as these classical ones.", "The remaining notes are on the crystal's structure and ground state.", "Nearly all the compounds of Cm from which the hull is built are copies of like elements' compounds, so a missing competing phase is likelier than usual.", "The gap in r²SCAN is typically 20 to 30% too narrow, by our tests.", "r²SCAN can choose the wrong magnetic order, or give one to a crystal that really has none."], "caution": "Some of these results are doubtful; see the notes after them.", "values": {"neel_temperature_K": null}, "structure": {"cell": {"a": 6.463, "b": 7.107, "c": 6.799, "beta": 97.69}, "sites": [["Cu", "4e", 0.079, 0.1578, 0.0538], ["Cm", "4e", 0.3082, 0.5513, 0.1982], ["S", "4e", 0.0879, 0.6155, 0.7781], ["S", "4e", 0.4178, 0.2259, 0.0021]], "relaxed_in": "r²SCAN", "starting_structure": "a guess, made by putting other elements into another crystal's structure, with its cell estimated from like compounds, by learned potentials and a fit to DFT's volumes"}, "ground_state": {"method": "r²SCAN", "program": "dft", "energy_above_hull_meV_per_atom": 0, "magnetic_order": "antiferromagnetic"}, "notes_on_the_results": {"notes": ["Because of the f moments of Cm, none of the figures below is given as a value.", "They are fitted to E = −Σ J e·e over pairs of unit vectors, so a positive J favours parallel spins. There are 16 couplings, out to 7.8 Å, which take in those of longer bonds. Of the couplings, 5 are too small to tell from none, and taken as none. The fit has no separate term for one bond within that reach, at 7.81 Å, so its coupling is either missing or taken in by others. The fit misses the energies by 0.07 meV per spin, where those energies span 7.8 meV per spin. The spins are Cm 7.0 μB, by the orders' net moments. Spin–orbit coupling is left out, and the functional describes the f moments of Cm badly, so what follows may be far from the truth.", "The chief couplings in meV, each with the first atom's number of such neighbours and how their spins lie: Cm–Cm −2.28 (1 at 3.97 Å, opposed), −1.07 (2 at 4.34 Å, opposed), −1.29 (2 at 4.42 Å, parallel), −1.77 (1 at 4.56 Å, opposed), −0.10 (1 at 4.56 Å, opposed), −0.63 (2 at 5.46 Å, opposed), −0.33 (2 at 5.46 Å, parallel), −0.28 (1 at 6.13 Å, opposed), −0.08 (2 at 6.46 Å, parallel), −0.09 (2 at 7.44 Å, parallel), +0.11 (1 at 7.47 Å, opposed).", "All of one atom's couplings add up to: Cm +4.13 meV. In such a sum each counts as positive where it favours this order. In the model, parallel spins lie 7.7 meV per spin above this order, with the structure held.", "Cooled in UppASD, the model ends in a spiral or canted state, 0.39 meV per spin below this order. That gain is 16.0% of the cooled state's energy. In that state the Cm–Cm pairs at 4.34 Å that are opposed in this order have a mean cosine of −0.38, and the Cm–Cm pairs at 4.42 Å that are parallel in this order have a mean cosine of −0.17.", "In a classical Monte Carlo (UppASD) the cooled state orders at 6.3 K, against 19 K in mean field. That state isn't the collinear order that was calculated. The Curie–Weiss temperature is −44 K for these classical spins."]}, "run_times": {"this_property": ["r²SCAN single point, 3 runs (16 atoms, 36 k-points, spin-polarised): 29 to 44 s each on 4 vCPUs (AMD EPYC), summing to 1.9 min.", "r²SCAN single point, 23 runs (spin-polarised): from 13 s (16 atoms, 36 k-points) to 2.4 min (32 atoms, 16 k-points) on 16 vCPUs, summing to 16 min.", "UppASD, classical Heisenberg Monte Carlo temperature scan with the model's ground state (4 spins and 34 couplings per cell, supercells of some thousands of spins): 20 s on 16 vCPUs (Intel Xeon).", "Together these used 4.5 vCPU-hours."]}}